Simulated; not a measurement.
{"formula": "Sc2Ni6P5", "space_group": "I4/mmm", "property": "Bader charges", "method": {"name": "r²SCAN, with Bader's analysis of the density", "program": "our DFT code", "known_error": "In our tests on over 100 crystals, our DFT code's and VASP's mean charges of an element differed by 0.01 e in the median, and by about 0.3 e at most, in perchlorates, where our DFT code's match a calculation with all the electrons."}, "notes": ["Sites are numbered by element in the order of the structure's list, and are given only where an element's atoms differ by 0.05 e or more.", "A Bader charge is not an oxidation state: in a salt it's usually smaller, and in an alloy it also counts how the atoms share the space.", "Our own script averages the atoms' charges, and gives any maximum of the density on a bond between two like atoms of a non-metal or metalloid to those atoms.", "Electrons between the atoms, as in an electride, count as an atom's unless the density has a maximum there."], "values": {"mean_charges_e": {"Sc": 1.62, "Ni": 0.03, "P": -0.68}, "charges_of_unlike_sites_e": {"Ni1": -0.05, "Ni2": 0.07, "P1": -0.46, "P2": -0.78, "P3": -0.7}, "mean_basin_volumes_Å3": {"Sc": 10.5, "Ni": 11.1, "P": 15.3}}, "structure": {"cell": {"a": 3.738, "c": 23.509}, "sites": [["Sc", "4e", 0, 0, 0.1524], ["Ni", "4d", 0, 0.5, 0.25], ["Ni", "8g", 0, 0.5, 0.0551], ["P", "2a", 0, 0, 0], ["P", "4e", 0, 0, 0.3018], ["P", "4e", 0, 0, 0.3956]], "relaxed_in": "r²SCAN", "starting_structure": "a guess, made by putting other elements into another crystal's structure, and relaxing or resizing it with learned potentials"}, "ground_state": {"method": "r²SCAN", "program": "our DFT code", "energy_above_hull_meV_per_atom": 15, "magnetic_order": "none"}, "run_times": {"this_property": ["Our DFT code, r²SCAN single point with Bader charges (13 atoms, 675 k-points): 43 s on 4 vCPUs (AMD EPYC)."]}}